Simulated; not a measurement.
{"material": "P-62m SrAs(10-10) on R-3m B₆P(10-11)", "family": "junctions of semiconductors and insulators", "design": {"substrate": "B6P", "film": "SrAs", "fit": 1}, "method": "One abrupt interface between two stoichiometric slabs in vacuum, at 0 K, with the film strained to the substrate. Each crystal was relaxed beforehand in r²SCAN+rVV10 in VASP. The learned potential PET-MAD ranked its faces and endings, and with D3 chose the arrangement, and but for a ferromagnet set the film's thinning and inner displacements and each slab's far face, which DFT holds as they are. r²SCAN+rVV10 in our DFT code (PAW, 480 eV, dipole correction) relaxed up to 6 Å on each side of the interface, and the same atoms of each slab alone, for up to three pairs of endings. The values are those of the pair with the highest work of separation less what its two cuts cost in the potential. Band edges are those of the unstrained bulk crystals in HSE06, plus any spin–orbit shift from r²SCAN in VASP, lined up by the atoms' potentials in each slab's middle, and followed to the interface along any field there.", "check_against_measurements": {"summary": "The valence offsets were compared with published measurements on 103 pairs, whatever face was measured, and the conduction offsets on 40, many of them derived from measured gaps. They were 0.91 and 0.93 eV off (root mean square). Half of the valence offsets were within 0.38 eV, but 19 missed by over 1 eV, and the worst by 3.9 eV. Sorted afterwards, those with a face that is said to be made neutral by a partly filled plane, or with a warning of a field, did no better than predicting no change, and those with a gap of over 6 eV were about 1.2 eV off. The work and the dipole are unchecked. About a fifth of the library was added after this comparison: most of its magnets, ordered alloys and semimetals, every crystal of over 24 atoms, and those with Pr, Nd or a noble gas.", "properties": {"valence offset": {"bar": "missed, with a mean error in a change of 0.92 eV, against a bar of 0.35 and 1.76 for predicting no change", "least_change_taken_as_resolved": "0.95 eV"}, "conduction offset": {"bar": "missed, with a mean error in a change of 0.70 eV, against a bar of 0.35 and 1.42 for predicting no change", "least_change_taken_as_resolved": "0.95 eV"}}}, "warnings": ["Nothing tests whether the two crystals would react, or whether this interface could be grown. Other faces, endings or oxygen contents can give very different values."], "caution": "Some of these results are doubtful; see the notes after them.", "substrate": {"formula": "B6P", "space_group": "R-3m", "lattice_lengths_A": [5.972, 5.972, 11.814], "face": "(10-11)", "cells_in_the_ending": 1, "outer_planes_before_relaxing": "P, B₂ at 0.5 Å, B₂ at 1.0 Å, B₄ at 1.9 Å", "hse06_gap_eV": 3.2, "spin_orbit_coupling_included": false, "bare_ionisation_energy_eV": 7.19, "bare_electron_affinity_eV": 3.99}, "film": {"formula": "SrAs", "space_group": "P-62m", "lattice_lengths_A": [8.263, 8.263, 6.242], "face": "(10-10)", "cells_in_the_ending": 1, "outer_planes_before_relaxing": "SrAs₂, Sr at 0.3 Å, Sr₂As₂ at 2.5 Å", "hse06_gap_eV": 0.57, "spin_orbit_coupling_included": true, "bare_ionisation_energy_eV": 3.28, "bare_electron_affinity_eV": 2.71}, "fit": "1 cell of SrAs(10-10) on 2 of B₆P(10-11), with [0001] along [1-210], in 51.3 Å² and 160 atoms; the film is strained by +4.0% and −4.3% in the plane and −0.1% along its normal", "values": {"valence_offset_eV": 1.34, "conduction_offset_eV": -1.29, "work_of_separation_J_per_m2": 2.2, "shortest_distance_across_A": 2.17, "interface_dipole_eV": -2.57, "alignment": "straddling (type I), with the lower conduction edge in SrAs and the higher valence edge in SrAs"}, "standard_errors": {}, "definitions": {"valence_offset_eV": "The film's valence edge less the substrate's.", "conduction_offset_eV": "The film's conduction edge less the substrate's.", "work_of_separation_J_per_m2": "The energy to part the interface into two relaxed slabs, with the film still strained.", "shortest_distance_across_A": "The shortest distance between an atom of the substrate and one of the film.", "interface_dipole_eV": "How far joining raises the film's levels against the substrate's, from where a common vacuum level puts them."}, "search": ["the learned potential PET-MAD, with D3's dispersion, relaxed 32 placings, and has a work of separation of 2.26 J/m² for this one", "B₆P ends, before relaxing and in one cell of its face, in P, B₂ at 0.5 Å, B₂ at 1.0 Å, B₄ at 1.9 Å", "SrAs ends, before relaxing and in one cell of its face, in SrAs₂, Sr at 0.3 Å, Sr₂As₂ at 2.5 Å"], "other_endings": [], "bonding": "shortest distance across 2.17 Å (As–B, the film's atom first); contacts within 1.17 times their covalent radii and 0.7 Å of both atoms' shortest: As–B 3.9 per nm² at 2.17–2.18 Å, Sr–B 9.7 per nm² at 2.79–3.07 Å, Sr–P 7.8 per nm² at 2.89–3.18 Å", "structure": {"cell_A": [[-3.407, 4.905, 0.0], [-7.061, -4.905, 0.0], [0.0, 0.0, 60.48]], "symbols": "P B B B B B B B B B B B B P P B B B B B B B B B B B B P P B B B B B B B B B B B B P P B B B B B B B B B B B B P P B B B B B B B B B B B B P P B B B B B B B B B B B B P P B B B B B B B B B B B B P P B B B B B B B B B B B B P Sr As As Sr Sr Sr As As Sr As As Sr Sr As As Sr Sr Sr As As Sr As As Sr Sr As As Sr Sr Sr As As Sr As As Sr Sr As As Sr Sr Sr As As Sr As As Sr", "substrate_atoms": 112, "positions_from_the_learned_potential_A": [[-6.01, -0.55, 7.21], [-8.74, -2.44, 8.0], [-3.04, 1.53, 8.06], [-3.22, 3.2, 8.41], [-1.53, 0.77, 8.41], [-7.64, -2.87, 9.28], [-8.76, -1.25, 9.28], [-4.12, 1.92, 9.36], [-3.05, 0.38, 9.36], [-1.56, 0.84, 10.19], [-3.16, 3.15, 10.19], [-8.65, -2.38, 10.65], [-3.05, 1.52, 10.84], [-5.97, -0.51, 11.24], [-7.66, -1.68, 12.13], [-3.51, 1.2, 12.5], [-4.98, 0.18, 12.71], [-6.83, -3.05, 13.18], [-8.65, -0.43, 13.18], [-2.44, 0.8, 13.99], [-3.51, 2.34, 13.99], [-0.72, 0.64, 14.11], [-3.06, 4.01, 14.11], [-8.62, -0.42, 14.92], [-6.81, -3.03, 14.92], [-3.41, 1.26, 15.39], [-4.89, 0.24, 15.6], [-7.8, -1.78, 15.97], [-2.42, 1.95, 16.87], [-5.34, -0.07, 17.24], [-6.81, -1.09, 17.45], [-1.6, 0.59, 17.92], [-3.41, 3.2, 17.92], [-9.5, -0.47, 18.73], [-7.16, -3.83, 18.73], [-7.78, -0.63, 18.85], [-6.71, -2.17, 18.85], [-3.39, 3.22, 19.66], [-1.57, 0.61, 19.66], [-5.24, -0.0, 20.13], [-6.71, -1.03, 20.34], [-2.56, 1.86, 20.73], [-4.23, 0.7, 21.6], [-7.24, -1.39, 21.91], [-8.68, -2.4, 22.27], [-8.7, -0.7, 22.69], [-7.08, -3.0, 22.65], [-6.09, -1.71, 23.22], [-7.14, -0.2, 23.24], [-2.52, 3.05, 23.76], [-1.4, 1.45, 23.72], [-6.81, -2.83, 24.41], [-8.43, -0.53, 24.47], [-6.73, -1.06, 24.68], [-8.39, -2.3, 25.07], [-5.13, 0.13, 25.43], [-4.19, 4.36, 7.21], [-6.91, 2.47, 8.0], [-8.27, 1.53, 8.06], [-5.04, -1.7, 8.41], [-6.76, 0.77, 8.41], [-5.81, 2.04, 9.28], [-3.53, -1.25, 9.28], [-5.95, -2.99, 9.36], [-8.29, 0.38, 9.36], [-6.79, 0.84, 10.19], [-4.99, -1.75, 10.19], [-6.83, 2.53, 10.65], [-4.88, -3.39, 10.84], [-0.74, -0.51, 11.24], [-5.83, 3.22, 12.13], [-8.74, 1.2, 12.5], [-10.22, 0.18, 12.71], [-5.01, 1.86, 13.18], [-3.41, -0.43, 13.18], [-7.67, 0.8, 13.99], [-5.34, -2.57, 13.99], [-5.95, 0.64, 14.11], [-4.89, -0.9, 14.11], [-3.39, -0.42, 14.92], [-4.98, 1.87, 14.92], [-8.65, 1.26, 15.39], [-10.12, 0.24, 15.6], [-5.97, 3.12, 15.97], [-7.66, 1.95, 16.87], [-3.51, 4.83, 17.24], [-4.98, 3.81, 17.45], [-6.83, 0.59, 17.92], [-5.24, -1.7, 17.92], [-4.27, -0.47, 18.73], [-5.34, 1.07, 18.73], [-2.55, -0.63, 18.85], [-4.89, 2.74, 18.85], [-5.22, -1.69, 19.66], [-6.81, 0.61, 19.66], [-3.41, 4.9, 20.13], [-4.89, 3.88, 20.34], [-7.78, 1.86, 20.66], [-9.49, 0.67, 21.61], [-5.27, 3.6, 22.06], [-6.72, 2.6, 22.04], [-3.39, -0.65, 22.66], [-5.2, 1.95, 22.66], [-4.32, 3.11, 23.7], [-1.98, -0.24, 23.67], [-4.41, -1.9, 23.29], [-6.74, 1.44, 23.3], [-5.45, 1.79, 24.45], [-3.65, -0.81, 24.45], [-2.04, -1.41, 25.05], [-3.73, -2.58, 24.72], [-5.38, -3.69, 25.42], [-4.5, 1.54, 53.27], [-7.48, 1.6, 53.15], [-5.49, -1.27, 53.16], [-7.01, -3.84, 53.09], [-3.46, -1.37, 50.82], [-7.56, -0.58, 50.88], [-3.67, 3.64, 51.01], [-2.24, 1.58, 51.01], [-7.19, -3.97, 48.65], [-7.46, 1.56, 48.53], [-5.53, -1.27, 48.52], [-4.21, 1.73, 48.4], [-7.74, -0.72, 46.27], [-3.93, 4.01, 46.14], [-2.0, 1.18, 46.14], [-3.65, -1.52, 46.01], [-7.0, -3.83, 43.76], [-4.03, 1.86, 43.76], [-7.21, 1.17, 43.76], [-5.77, -0.86, 43.76], [-3.66, -1.52, 41.51], [-3.93, 4.01, 41.38], [-2.0, 1.19, 41.38], [-7.74, -0.72, 41.26], [-4.21, 1.74, 39.12], [-7.46, 1.56, 39.0], [-5.53, -1.27, 39.0], [-7.18, -3.97, 38.87], [-3.47, -1.38, 36.61], [-7.56, -0.59, 36.62], [-3.68, 3.62, 36.61], [-2.24, 1.59, 36.61], [-7.19, -3.97, 34.36], [-7.46, 1.56, 34.23], [-5.53, -1.27, 34.23], [-4.21, 1.73, 34.11], [-7.74, -0.72, 31.97], [-3.93, 4.01, 31.85], [-2.0, 1.18, 31.85], [-3.65, -1.52, 31.72], [-7.06, -3.87, 29.36], [-4.08, 1.87, 29.29], [-7.2, 1.17, 29.64], [-5.76, -0.87, 29.65], [-3.88, -1.68, 27.36], [-1.08, -0.66, 26.82], [-2.01, 1.67, 26.87], [-7.64, -0.66, 27.29]], "relaxed_positions_A": [[-6.01, -0.55, 7.21], [-8.74, -2.44, 8.0], [-3.04, 1.53, 8.06], [-3.22, 3.2, 8.41], [-1.53, 0.77, 8.41], [-7.64, -2.87, 9.28], [-8.76, -1.25, 9.28], [-4.12, 1.92, 9.36], [-3.05, 0.38, 9.36], [-1.56, 0.84, 10.19], [-3.16, 3.15, 10.19], [-8.65, -2.38, 10.65], [-3.05, 1.52, 10.84], [-5.97, -0.51, 11.24], [-7.66, -1.68, 12.13], [-3.51, 1.2, 12.5], [-4.98, 0.18, 12.71], [-6.83, -3.05, 13.18], [-8.65, -0.43, 13.18], [-2.44, 0.8, 13.99], [-3.51, 2.34, 13.99], [-0.72, 0.64, 14.11], [-3.06, 4.01, 14.11], [-8.62, -0.42, 14.92], [-6.81, -3.03, 14.92], [-3.41, 1.26, 15.39], [-4.89, 0.24, 15.6], [-7.8, -1.78, 15.97], [-2.42, 1.95, 16.87], [-5.34, -0.07, 17.24], [-6.81, -1.09, 17.45], [-1.6, 0.59, 17.92], [-3.41, 3.2, 17.92], [-9.5, -0.47, 18.73], [-7.16, -3.83, 18.73], [-7.78, -0.63, 18.85], [-6.71, -2.17, 18.85], [-3.39, 3.22, 19.66], [-1.57, 0.61, 19.66], [-5.24, -0.0, 20.13], [-6.71, -1.03, 20.34], [-2.57, 1.85, 20.74], [-4.23, 0.7, 21.61], [-7.26, -1.4, 21.91], [-8.69, -2.4, 22.28], [-8.71, -0.7, 22.69], [-7.09, -3.0, 22.67], [-6.1, -1.71, 23.24], [-7.15, -0.21, 23.25], [-2.52, 3.05, 23.78], [-1.4, 1.45, 23.75], [-6.82, -2.83, 24.43], [-8.43, -0.52, 24.47], [-6.75, -1.07, 24.7], [-8.39, -2.28, 25.11], [-5.14, 0.11, 25.46], [-4.19, 4.36, 7.21], [-6.91, 2.47, 8.0], [-8.27, 1.53, 8.06], [-5.04, -1.7, 8.41], [-6.76, 0.77, 8.41], [-5.81, 2.04, 9.28], [-3.53, -1.25, 9.28], [-5.95, -2.99, 9.36], [-8.29, 0.38, 9.36], [-6.79, 0.84, 10.19], [-4.99, -1.75, 10.19], [-6.83, 2.53, 10.65], [-4.88, -3.39, 10.84], [-0.74, -0.51, 11.24], [-5.83, 3.22, 12.13], [-8.74, 1.2, 12.5], [-10.22, 0.18, 12.71], [-5.01, 1.86, 13.18], [-3.41, -0.43, 13.18], [-7.67, 0.8, 13.99], [-5.34, -2.57, 13.99], [-5.95, 0.64, 14.11], [-4.89, -0.9, 14.11], [-3.39, -0.42, 14.92], [-4.98, 1.87, 14.92], [-8.65, 1.26, 15.39], [-10.12, 0.24, 15.6], [-5.97, 3.12, 15.97], [-7.66, 1.95, 16.87], [-3.51, 4.83, 17.24], [-4.98, 3.81, 17.45], [-6.83, 0.59, 17.92], [-5.24, -1.7, 17.92], [-4.27, -0.47, 18.73], [-5.34, 1.07, 18.73], [-2.55, -0.63, 18.85], [-4.89, 2.74, 18.85], [-5.22, -1.69, 19.66], [-6.81, 0.61, 19.66], [-3.41, 4.9, 20.13], [-4.89, 3.88, 20.34], [-7.79, 1.86, 20.67], [-9.5, 0.67, 21.61], [-5.29, 3.6, 22.05], [-6.72, 2.6, 22.05], [-3.4, -0.65, 22.67], [-5.21, 1.95, 22.68], [-4.32, 3.11, 23.72], [-1.99, -0.24, 23.7], [-4.42, -1.9, 23.31], [-6.74, 1.43, 23.32], [-5.44, 1.79, 24.47], [-3.65, -0.81, 24.46], [-2.05, -1.42, 25.08], [-3.73, -2.58, 24.74], [-5.38, -3.69, 25.46], [-4.5, 1.55, 53.34], [-7.48, 1.6, 53.23], [-5.49, -1.27, 53.23], [-7.0, -3.84, 53.16], [-3.45, -1.36, 50.9], [-7.55, -0.58, 50.96], [-3.66, 3.64, 51.08], [-2.24, 1.59, 51.08], [-7.18, -3.97, 48.73], [-7.46, 1.56, 48.6], [-5.53, -1.26, 48.6], [-4.21, 1.74, 48.48], [-7.73, -0.71, 46.34], [-3.93, 4.01, 46.22], [-2.0, 1.19, 46.22], [-3.65, -1.52, 46.09], [-7.0, -3.83, 43.83], [-4.03, 1.86, 43.84], [-7.21, 1.17, 43.83], [-5.77, -0.86, 43.83], [-3.65, -1.52, 41.58], [-3.93, 4.01, 41.45], [-2.0, 1.19, 41.45], [-7.74, -0.72, 41.33], [-4.2, 1.74, 39.19], [-7.46, 1.56, 39.07], [-5.53, -1.26, 39.07], [-7.18, -3.97, 38.94], [-3.47, -1.38, 36.69], [-7.56, -0.59, 36.69], [-3.68, 3.63, 36.69], [-2.24, 1.59, 36.69], [-7.18, -3.97, 34.44], [-7.46, 1.56, 34.31], [-5.53, -1.26, 34.31], [-4.21, 1.74, 34.18], [-7.73, -0.71, 32.05], [-3.93, 4.01, 31.92], [-2.0, 1.19, 31.93], [-3.65, -1.52, 31.8], [-7.07, -3.87, 29.43], [-4.07, 1.89, 29.38], [-7.21, 1.17, 29.69], [-5.75, -0.87, 29.71], [-3.87, -1.67, 27.4], [-1.05, -0.67, 26.86], [-2.04, 1.66, 26.93], [-7.61, -0.66, 27.32]], "largest_force_eV_per_A": 0.032}, "notes_on_the_results": {"warnings": ["Alone, the slab of B₆P has states deep in its gap, as a face that isn't fully reconstructed does. Its bare levels, the dipole and the work may therefore be far from a real surface's.", "The slab of SrAs carries a field, by which its levels are put 0.21 eV higher at the interface than in its middle. The values are less sure for that.", "Alone, the slab of SrAs has states deep in its gap, as a face that isn't fully reconstructed does. Its bare levels, the dipole and the work may therefore be far from a real surface's.", "The joined cell has next to no gap in r²SCAN, so the offsets depend on how the states there are filled."]}, "run_times": ["structure search with the learned potential PET-MAD and D3 (160 atoms): 319 s on 16 vCPUs (Intel Xeon).", "r²SCAN+rVV10 potentials and edges of a bulk crystal in our DFT code, 2 runs (12 to 14 atoms): 3 to 8 s each on 16 vCPUs (AMD EPYC).", "HSE06 band edges of a bulk crystal in our DFT code, 2 runs (12 to 14 atoms): 8 to 22 s each on 16 vCPUs (AMD EPYC).", "r²SCAN+rVV10 relaxation of a slab in our DFT code, 3 runs (48 to 160 atoms): 53 to 405 s each on 16 vCPUs (AMD EPYC).", "r²SCAN+rVV10 single point of a slab in our DFT code, 3 runs (48 to 160 atoms): 58 to 586 s each on 16 vCPUs (AMD EPYC, Intel Xeon)."]}